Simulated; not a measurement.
{"formula": "Ti2Pd9Ge", "space_group": "P4/mmm", "property": "plasma frequency and Fermi velocity", "method": {"name": "r²SCAN", "program": "The DFT code and BoltzTraP2 26.3.1", "known_error": "In our tests on 28 metals, its plasma frequencies missed the measured ones by 13% in the median and were mostly too high, most of all in the magnets Fe and FeSn, at 1.7 and 2.6 times the measured."}, "notes": ["BoltzTraP2 interpolated the bands from 1836 irreducible k-points. The sums over the Fermi surface are at 300 K, without spin–orbit coupling. The plasma frequency is Drude's, unscreened. All electrons are taken to have one mean free path λ, which isn't calculated. Correlations that make electrons heavier are left out."], "values": {"plasma_frequency_eV": 1.9, "rms_fermi_velocity_1e5_m_per_s": 3.39, "resistivity_times_mean_free_path_1e-16_ohm_m2": 50.8, "lowest_plasma_frequency_eV": 1.44, "highest_plasma_frequency_eV": 2.09, "resistivity_times_mean_free_path_along_best_axis_1e-16_ohm_m2": 43.0, "resistivity_times_mean_free_path_along_worst_axis_1e-16_ohm_m2": 79.9}, "structure": {"cell": {"a": 3.893, "c": 11.689}, "sites": [["Ti", "2g", 0, 0, 0.3329], ["Pd", "1c", 0.5, 0.5, 0], ["Pd", "2e", 0, 0.5, 0.5], ["Pd", "2h", 0.5, 0.5, 0.334], ["Pd", "4i", 0, 0.5, 0.1695], ["Ge", "1a", 0, 0, 0]], "relaxed_in": "r²SCAN", "starting_structure": "a guess, made by putting other elements into a known structure and scaling its cell"}, "ground_state": {"method": "r²SCAN", "program": "dft", "energy_above_hull_meV_per_atom": 26, "magnetic_order": "none"}, "notes_on_the_results": {"notes": ["The plasma frequency is 2.09 eV in the ab plane and 1.44 along c, with a root mean square of 1.90. On their own k-mesh, these sums have 0.18 states per eV and atom at the Fermi level.", "The resistivity times λ is 43.0 × 10⁻¹⁶ Ω m² in the ab plane and 79.9 along c, with a harmonic mean of 50.8."]}, "run_times": {"this_property": ["r²SCAN single point with band energies (12 atoms, 256 k-points, bands at 56 k-points): 31 s on 4 vCPUs (Intel Xeon).", "r²SCAN single point with band energies, 10 runs (12 atoms, 256 k-points): from 12 s (bands at 126 k-points) to 41 s (bands at 612 k-points) on 16 vCPUs (Intel Xeon), summing to 4.7 min.", "BoltzTraP2, band interpolation and Boltzmann transport, 5 runs (12 atoms): from 4 s (8 bands, 56 irreducible k-points) to 26 s (9 bands, 1,836 irreducible k-points) on 4 vCPUs (AMD EPYC), summing to 47 s.", "Together these used 81 vCPU-minutes."]}}